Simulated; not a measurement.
{"material": "Imm2 Cu₂GeTe₃(121) on I4/mmm Sr₄As₂O(101)", "family": "metals on semiconductors and insulators", "design": {"substrate": "Sr4As2O", "film": "Cu2GeTe3", "fit": 1}, "method": "One abrupt interface between two stoichiometric slabs in vacuum, at 0 K, with the film strained to the substrate. Indices are on the axes of each space group's standard setting. Each crystal was relaxed beforehand in r²SCAN+rVV10 in VASP. The learned potential PET-MAD ranked its faces and endings, and with D3 chose the arrangement, and but for magnetic metals and some other magnets set the film's thinning and inner displacements and each slab's far face, which DFT holds as they are. r²SCAN+rVV10 in our DFT code (PAW, 480 eV, dipole correction) relaxed up to 6 Å on each side of the interface, and the same atoms of each slab alone, for up to three pairs of endings. The values are those of the pair with the highest work of separation less the cost of its two cuts, which is the potential's less what the bare slabs gain in DFT. Band edges are those of the unstrained bulk crystals in HSE06, plus any spin–orbit shift from r²SCAN in VASP, lined up by the atoms' potentials in each slab's middle, and followed to the interface along any field there.", "check_against_measurements": {"summary": "The barriers were compared with published measurements on 249 pairs, whatever face was measured and with a pair's two barriers related by its measured gap, and were 0.45 eV off for electrons and 0.53 for holes (root mean square), with the largest misses on wide gaps. Their differences between two substrates under one metal beat predicting none, though for electrons only narrowly without the gaps of over 5 eV, but those between two metals on one substrate didn't: they were 0.44 eV off against 0.38, though 70% of those measured at 0.2 eV or more had the right sign. The works were compared with those of 62 pairs, mostly from liquid drops on ceramics or glass and then raised by 28% (the median by which the solid metals' calculated surface energies exceed their liquids' measured surface tensions), and were 0.76 J/m² too high on average, most of all on nitrides, SiC and diamond, and their differences were worse than predicting none (1.04 against 0.54 J/m²). The dipole is unchecked. Where two metals' barriers were calculated to differ by 0.65 eV or more, the measured difference was typically a third of that, so a ranking of metals is the calculation's, and may not hold in real contacts. The 25 electron barriers that were calculated at 0.6 eV or less, with 1.5 eV or more for holes, were 0.5 eV too low on average. About a fifth of the library was added after this comparison: most of its magnets, ordered alloys and semimetals, every crystal of over 24 atoms, and those with Pr, Nd or a noble gas. Eleven electron barriers with those metals, seven of them Cr's, were then 0.77 eV off, or 0.43 without Cr on BN, which was 2.2 eV too low. Three more were stopped unfinished.", "properties": {"electron barrier": {"bar": "missed, with an error in a change of substrate of 0.63 eV, against a bar of 0.40 and 1.31 for predicting no change", "least_change_taken_as_resolved": "0.65 eV"}, "hole barrier": {"bar": "missed, with an error in a change of substrate of 0.80 eV, against a bar of 0.40 and 1.71 for predicting no change", "least_change_taken_as_resolved": "0.8 eV"}}, "failed": {"a barrier's change between two metals on one substrate": "an error of 0.44 eV, against a bar of 0.40 and 0.38 for predicting no change", "work of separation": "an error in a change of 1.04 J/m², against a bar of 0.45 and 0.54 for predicting no change"}}, "known_limit": "Against measurements of liquid metals on crystals with a gap, this method's works of separation did worse than predicting no change. They are those of ideal, clean faces, and can be many times the measured ones, above all on diamond, SiC and nitrides. Our DFT code often warns that a k-mesh, which is shifted off Γ, lacks the crystal's symmetry. For 107 bulk crystals with that warning, the HSE06 gaps were within 0.1 eV of VASP's. Its effect on the slabs is untested.", "warnings": ["Nothing tests how far the two crystals would react in time, or whether this interface could be grown. Other faces, endings or oxygen contents can give very different values."], "caution": "Some of these results are doubtful; see the notes after them.", "substrate": {"formula": "Sr4As2O", "space_group": "I4/mmm", "lattice_lengths_A": [4.839, 4.839, 16.302], "face": "(101)", "cells_in_the_ending": 1, "outer_planes_before_relaxing": "SrO, Sr at 0.8 Å, As at 1.7 Å, Sr at 2.3 Å", "on_the_relaxed_bare_face": "each element's outermost atom lies at a depth of 0.0 Å for Sr, 0.1 Å for O and 1.8 Å for As", "hse06_gap_eV": 1.75, "r2scan_rvv10_gap_without_spin_orbit_coupling_eV": 1.52, "spin_orbit_coupling_included": true, "bare_ionisation_energy_eV": 2.56, "bare_electron_affinity_eV": 0.81}, "film": {"formula": "Cu2GeTe3", "space_group": "Imm2", "lattice_lengths_A": [4.28, 12.592, 5.886], "face": "(121)", "cells_in_the_ending": 1, "outer_planes_before_relaxing": "Te, Ge at 0.3 Å, CuTe at 1.1 Å, CuTe at 2.2 Å", "on_the_relaxed_bare_face": "each element's outermost atom lies at a depth of 0.0 Å for Te, 1.3 Å for Ge and 1.6 Å for Cu", "note": "The lattice lengths are the unstrained crystal's, and the bare levels the strained film's.", "bare_work_function_eV": 4.43}, "fit": "3 cells of Cu₂GeTe₃(121) on 4 of Sr₄As₂O(101), with [3-1-1] along [010], in 164.6 Å² and 212 atoms; the film is strained by +2.6% and +2.3% in the plane and −1.8% along its normal", "values": {"electron_barrier_eV": 1.42, "hole_barrier_eV": 0.33, "work_of_separation_J_per_m2": 0.9, "shortest_distance_across_A": 1.78, "interface_dipole_eV": 2.2}, "standard_errors": {"work_of_separation_J_per_m2": 0.02, "electron_barrier_eV": 0.05, "hole_barrier_eV": 0.05, "interface_dipole_eV": 0.18, "shortest_distance_across_A": 0.32}, "definitions": {"electron_barrier_eV": "The substrate's conduction edge less the Fermi level.", "hole_barrier_eV": "The Fermi level less the substrate's valence edge.", "work_of_separation_J_per_m2": "The energy to part the interface into two relaxed slabs, with the film still strained.", "shortest_distance_across_A": "The shortest distance between an atom of the substrate and one of the film.", "interface_dipole_eV": "How far joining raises the film's levels against the substrate's, from where a common vacuum level puts them.", "standard_errors": "Rough allowances for tied endings, a field in a slab, charge in r²SCAN's bands or a semimetal's gap on the k-mesh. They aren't statistical, and leave out the method's own error."}, "search": ["the learned potential PET-MAD, with D3's dispersion, relaxed 32 placings of 2 pairs of endings, and has a work of separation of 0.99 J/m² for this one", "Sr₄As₂O ends, before relaxing and in one cell of its face, in SrO, Sr at 0.8 Å, As at 1.7 Å, Sr at 2.3 Å", "Cu₂GeTe₃ ends, before relaxing and in one cell of its face, in Te, Ge at 0.3 Å, CuTe at 1.1 Å, CuTe at 2.2 Å"], "other_endings": ["in the same DFT with Sr₄As₂O ending in Sr, As at 0.9 Å, Sr at 1.5 Å, As at 2.1 Å, which ranks 0.03 J/m² behind: electron barrier 1.31 eV, hole barrier 0.43 eV, dipole +1.85 eV and work of separation 0.87 J/m², with a bare ionisation energy of 3.02 eV for Sr₄As₂O and Ge–As nearest across (its joined cell's furthest atom, of Te, moved 0.99 Å; less sure, for a rearranged bare slab)", "another pair of endings ties with the first, in this ranking or in the potential's alone, so its values could have come first"], "bonding": "shortest distance across 1.78 Å (Ge–O, the film's atom first); contacts within 1.17 times their covalent radii and 0.7 Å of both atoms' shortest: Ge–O 0.6 per nm² at 1.78 Å, Te–O 0.6 per nm² at 2.07 Å, Ge–As 1.2 per nm² at 2.60–2.62 Å, Te–As 0.6 per nm² at 2.76 Å, Te–Sr 7.3 per nm² at 3.11–3.80 Å, Ge–Sr 3.6 per nm² at 3.15–3.68 Å, Cu–Sr 2.4 per nm² at 3.25–3.72 Å", "structure": {"cell_A": [[9.678, 0.0, 0.0], [-4.839, 17.005, 0.0], [0.0, 0.0, 48.0]], "symbols": "Sr As Sr As Sr Sr O Sr As Sr As Sr Sr O Sr As Sr As Sr Sr O Sr As Sr As Sr Sr O Sr As Sr As Sr Sr O Sr As Sr As Sr Sr O Sr As Sr As Sr Sr O Sr As Sr As Sr Sr O Sr As Sr As Sr Sr O Sr As Sr As Sr Sr O Sr As Sr As Sr Sr O Sr As Sr As Sr Sr O Sr As Sr As Sr Sr O Sr As Sr As Sr Sr O Sr As Sr As Sr Sr O Sr As Sr As Sr Sr O Sr As Sr As Sr Sr O Sr As Sr As Sr Sr O Sr As Sr As Sr Sr O Sr As Sr As Sr Sr O Cu Te Cu Te Ge Te Cu Te Cu Te Ge Te Cu Te Cu Te Ge Te Cu Te Cu Te Ge Te Cu Te Cu Te Ge Te Cu Te Cu Te Ge Te Cu Te Cu Te Ge Te Cu Te Cu Te Ge Te Cu Te Cu Te Ge Te Cu Te Cu Te Ge Te Cu Te Cu Te Ge Te Cu Te Cu Te Ge Te", "substrate_atoms": 140, "positions_from_the_learned_potential_A": [[2.4, 1.09, 6.85], [2.42, 3.87, 7.55], [0.0, 5.83, 7.56], [2.41, 8.25, 8.33], [-0.0, 2.75, 9.49], [2.42, 5.53, 10.11], [-0.0, 5.59, 10.05], [-0.0, 8.13, 10.87], [2.42, 2.7, 11.8], [-0.0, 4.82, 12.43], [2.42, 6.94, 13.06], [0.0, 1.42, 13.95], [2.42, 4.13, 14.75], [-0.0, 4.13, 14.75], [-0.0, 6.84, 15.55], [2.42, 1.32, 16.44], [-0.0, 3.44, 17.07], [2.42, 5.57, 17.7], [0.0, 0.05, 18.59], [2.42, 2.75, 19.39], [-0.0, 2.75, 19.39], [-0.0, 5.46, 20.19], [-0.0, 8.44, 21.08], [-0.0, 2.07, 21.71], [2.42, 4.19, 22.34], [2.42, 7.17, 23.22], [2.48, 1.31, 24.17], [0.03, 1.17, 23.91], [0.03, 4.1, 24.74], [0.01, 7.1, 25.58], [-0.11, 0.68, 26.31], [2.32, 2.81, 26.9], [2.36, 5.87, 27.42], [2.34, 0.07, 28.84], [-4.81, 17.0, 28.56], [-0.02, 9.6, 6.85], [0.0, 12.38, 7.55], [-2.42, 14.33, 7.56], [-0.01, 16.76, 8.33], [-2.42, 11.26, 9.49], [-0.0, 14.03, 10.11], [-2.42, 14.09, 10.05], [-2.42, 16.63, 10.87], [-0.0, 11.2, 11.8], [-2.42, 13.32, 12.43], [-0.0, 15.44, 13.06], [-2.42, 9.93, 13.95], [-0.0, 12.63, 14.75], [-2.42, 12.63, 14.75], [-2.42, 15.34, 15.55], [-0.0, 9.82, 16.44], [-2.42, 11.94, 17.07], [-0.0, 14.07, 17.7], [-2.42, 8.55, 18.59], [-0.0, 11.26, 19.39], [-2.42, 11.26, 19.39], [-2.42, 13.96, 20.19], [-2.42, 16.95, 21.08], [-2.42, 10.57, 21.71], [-0.0, 12.69, 22.34], [0.0, 15.67, 23.22], [-0.04, 9.86, 24.06], [-2.45, 9.66, 23.93], [-2.51, 12.7, 24.8], [-2.38, 15.59, 25.66], [-2.57, 9.07, 26.32], [-0.32, 11.39, 26.78], [-0.04, 14.36, 27.58], [-0.29, 8.99, 28.92], [7.23, 8.04, 28.46], [7.24, 1.09, 6.85], [7.26, 3.87, 7.55], [4.84, 5.83, 7.56], [7.25, 8.25, 8.33], [4.84, 2.75, 9.49], [7.26, 5.53, 10.11], [4.84, 5.59, 10.05], [4.84, 8.13, 10.87], [7.26, 2.7, 11.8], [4.84, 4.82, 12.43], [7.26, 6.94, 13.06], [4.84, 1.42, 13.95], [7.26, 4.13, 14.75], [4.84, 4.13, 14.75], [4.84, 6.84, 15.55], [7.26, 1.32, 16.44], [4.84, 3.44, 17.07], [7.26, 5.57, 17.7], [4.84, 0.05, 18.59], [7.26, 2.75, 19.39], [4.84, 2.75, 19.39], [4.84, 5.46, 20.19], [4.84, 8.44, 21.08], [4.84, 2.07, 21.71], [7.26, 4.19, 22.34], [7.26, 7.17, 23.22], [7.27, 1.34, 23.98], [4.88, 1.48, 24.1], [4.91, 4.03, 24.79], [4.71, 7.07, 25.61], [5.16, 0.96, 26.76], [7.48, 3.03, 26.6], [7.42, 5.84, 27.76], [9.06, 2.09, 29.4], [-0.12, 16.49, 28.69], [4.82, 9.6, 6.85], [4.84, 12.38, 7.55], [2.42, 14.33, 7.56], [4.83, 16.76, 8.33], [2.42, 11.26, 9.49], [4.84, 14.03, 10.11], [2.42, 14.09, 10.05], [2.42, 16.63, 10.87], [4.84, 11.2, 11.8], [2.42, 13.32, 12.43], [4.84, 15.44, 13.06], [2.42, 9.93, 13.95], [4.84, 12.63, 14.75], [2.42, 12.63, 14.75], [2.42, 15.34, 15.55], [4.84, 9.82, 16.44], [2.42, 11.94, 17.07], [4.84, 14.07, 17.7], [2.42, 8.55, 18.59], [4.84, 11.26, 19.39], [2.42, 11.26, 19.39], [2.42, 13.96, 20.19], [2.42, 16.95, 21.08], [2.42, 10.57, 21.71], [4.84, 12.69, 22.34], [4.84, 15.67, 23.22], [4.83, 9.86, 24.0], [2.4, 10.05, 24.13], [2.44, 12.63, 24.69], [2.35, 15.55, 25.56], [2.48, 9.36, 26.54], [4.96, 11.46, 26.82], [4.44, 14.67, 28.01], [5.33, 9.09, 29.43], [1.96, 8.14, 28.51], [6.61, 1.17, 40.32], [-2.01, 14.53, 41.15], [-3.52, 16.01, 39.71], [1.77, 1.43, 40.18], [-0.17, 2.93, 39.34], [0.63, 16.72, 38.76], [3.47, 1.28, 38.29], [4.49, 15.03, 38.08], [2.7, 16.66, 37.22], [8.47, 2.04, 36.97], [-3.24, 15.1, 36.33], [2.64, 0.49, 35.99], [0.72, 2.02, 35.23], [1.65, 15.82, 35.03], [4.58, 0.38, 34.31], [5.52, 14.05, 33.99], [3.52, 15.72, 33.12], [-0.35, 1.25, 32.99], [-2.26, 14.08, 32.26], [-1.37, 16.51, 32.15], [1.87, 1.44, 31.84], [2.2, 14.58, 30.58], [-2.54, 11.54, 28.33], [-2.58, 13.8, 29.7], [-3.07, 12.5, 40.32], [2.83, 8.86, 41.15], [1.32, 10.34, 39.71], [1.77, 12.76, 40.18], [-0.17, 14.26, 39.34], [5.47, 11.05, 38.76], [3.47, 12.62, 38.29], [-0.35, 9.36, 38.08], [-2.14, 11.0, 37.22], [-1.21, 13.38, 36.97], [1.6, 9.43, 36.33], [2.64, 11.83, 35.99], [0.75, 13.43, 35.29], [6.32, 10.13, 35.17], [4.47, 11.66, 34.17], [0.7, 8.45, 34.05], [-1.27, 10.26, 33.67], [-0.35, 12.61, 33.13], [2.52, 9.09, 32.37], [3.89, 11.09, 31.73], [1.76, 12.34, 31.83], [-1.98, 9.14, 31.53], [0.61, 5.31, 30.12], [2.45, 7.44, 30.4], [1.77, 6.84, 40.32], [7.67, 3.19, 41.15], [6.16, 4.67, 39.71], [6.61, 7.1, 40.18], [4.67, 8.6, 39.34], [0.63, 5.38, 38.76], [-1.37, 6.95, 38.29], [4.49, 3.69, 38.08], [2.7, 5.33, 37.22], [3.63, 7.71, 36.97], [6.44, 3.76, 36.33], [7.48, 6.16, 35.99], [5.56, 7.67, 35.25], [1.59, 4.44, 35.05], [-0.28, 6.02, 34.27], [5.52, 2.77, 34.0], [3.46, 4.41, 33.22], [4.36, 6.92, 33.05], [7.4, 2.74, 32.26], [-1.24, 5.11, 32.03], [6.72, 6.95, 32.24], [2.62, 3.58, 30.71], [0.57, 16.65, 30.33], [5.96, 2.15, 30.25]], "relaxed_positions_A": [[2.4, 1.09, 6.85], [2.42, 3.87, 7.55], [0.0, 5.83, 7.56], [2.41, 8.25, 8.33], [-0.0, 2.75, 9.49], [2.42, 5.53, 10.11], [-0.0, 5.59, 10.05], [-0.0, 8.13, 10.87], [2.42, 2.7, 11.8], [0.0, 4.82, 12.43], [2.42, 6.94, 13.06], [0.0, 1.42, 13.95], [2.42, 4.13, 14.75], [0.0, 4.13, 14.75], [0.0, 6.84, 15.55], [2.42, 1.32, 16.44], [0.0, 3.44, 17.07], [2.42, 5.57, 17.7], [0.0, 0.05, 18.59], [2.42, 2.75, 19.39], [0.0, 2.75, 19.39], [0.0, 5.46, 20.19], [0.0, 8.44, 21.08], [0.0, 2.07, 21.71], [2.42, 4.19, 22.34], [2.42, 7.17, 23.22], [2.47, 1.34, 24.15], [0.04, 1.29, 23.98], [-0.08, 4.1, 24.7], [-0.01, 7.1, 25.63], [-0.15, 0.59, 26.32], [2.33, 2.71, 27.15], [2.36, 5.93, 27.31], [2.33, -0.13, 28.81], [-4.83, 16.86, 28.56], [-0.02, 9.6, 6.85], [0.0, 12.38, 7.55], [-2.42, 14.33, 7.56], [-0.01, 16.76, 8.33], [-2.42, 11.26, 9.49], [-0.0, 14.03, 10.11], [-2.42, 14.09, 10.05], [-2.42, 16.63, 10.87], [0.0, 11.2, 11.8], [-2.42, 13.32, 12.43], [0.0, 15.44, 13.06], [-2.42, 9.93, 13.95], [0.0, 12.63, 14.75], [-2.42, 12.63, 14.75], [-2.42, 15.34, 15.55], [0.0, 9.82, 16.44], [-2.42, 11.94, 17.07], [0.0, 14.07, 17.7], [-2.42, 8.55, 18.59], [0.0, 11.26, 19.39], [-2.42, 11.26, 19.39], [-2.42, 13.96, 20.19], [-2.42, 16.95, 21.08], [-2.42, 10.57, 21.71], [0.0, 12.69, 22.34], [0.0, 15.67, 23.22], [-0.04, 9.85, 24.06], [-2.46, 9.66, 23.94], [-2.51, 12.69, 24.79], [-2.36, 15.64, 25.69], [-2.6, 9.02, 26.32], [-0.37, 11.35, 26.85], [-0.05, 14.33, 27.54], [-0.28, 8.78, 28.84], [7.14, 8.0, 28.48], [7.24, 1.09, 6.85], [7.26, 3.87, 7.55], [4.84, 5.83, 7.56], [7.25, 8.25, 8.33], [4.84, 2.75, 9.49], [7.26, 5.53, 10.11], [4.84, 5.59, 10.05], [4.84, 8.13, 10.87], [7.26, 2.7, 11.8], [4.84, 4.82, 12.43], [7.26, 6.94, 13.06], [4.84, 1.42, 13.95], [7.26, 4.13, 14.75], [4.84, 4.13, 14.75], [4.84, 6.84, 15.55], [7.26, 1.32, 16.44], [4.84, 3.44, 17.07], [7.26, 5.57, 17.7], [4.84, 0.05, 18.59], [7.26, 2.75, 19.39], [4.84, 2.75, 19.39], [4.84, 5.46, 20.19], [4.84, 8.44, 21.08], [4.84, 2.07, 21.71], [7.26, 4.19, 22.34], [7.26, 7.17, 23.22], [7.26, 1.31, 23.98], [4.87, 1.56, 24.18], [5.03, 4.06, 24.72], [4.7, 7.06, 25.62], [5.2, 0.91, 26.78], [7.47, 2.97, 26.64], [7.25, 5.8, 27.74], [8.91, 1.89, 29.42], [-0.04, 16.43, 28.76], [4.82, 9.6, 6.85], [4.84, 12.38, 7.55], [2.42, 14.33, 7.56], [4.83, 16.76, 8.33], [2.42, 11.26, 9.49], [4.84, 14.03, 10.11], [2.42, 14.09, 10.05], [2.42, 16.63, 10.87], [4.84, 11.2, 11.8], [2.42, 13.32, 12.43], [4.84, 15.44, 13.06], [2.42, 9.93, 13.95], [4.84, 12.63, 14.75], [2.42, 12.63, 14.75], [2.42, 15.34, 15.55], [4.84, 9.82, 16.44], [2.42, 11.94, 17.07], [4.84, 14.07, 17.7], [2.42, 8.55, 18.59], [4.84, 11.26, 19.39], [2.42, 11.26, 19.39], [2.42, 13.96, 20.19], [2.42, 16.95, 21.08], [2.42, 10.57, 21.71], [4.84, 12.69, 22.34], [4.84, 15.67, 23.22], [4.82, 9.85, 23.98], [2.4, 10.1, 24.18], [2.46, 12.65, 24.6], [2.34, 15.54, 25.61], [2.49, 9.46, 26.57], [4.99, 11.48, 26.82], [4.42, 14.54, 28.03], [5.24, 9.04, 29.43], [2.11, 8.14, 28.53], [6.62, 1.25, 40.31], [-2.01, 14.61, 41.14], [-3.52, 16.09, 39.69], [1.77, 1.51, 40.17], [-0.16, 3.01, 39.32], [0.64, 16.8, 38.74], [3.47, 1.36, 38.28], [4.49, 15.11, 38.06], [2.7, 16.74, 37.21], [8.48, 2.12, 36.95], [-3.23, 15.18, 36.31], [2.65, 0.57, 35.97], [0.74, 2.14, 35.22], [1.65, 15.89, 35.02], [4.59, 0.45, 34.31], [5.49, 14.05, 33.95], [3.59, 15.86, 33.23], [-0.3, 1.36, 32.93], [-2.26, 14.15, 32.29], [-1.41, 16.6, 32.16], [1.86, 1.51, 31.58], [2.43, 14.88, 30.88], [-2.55, 11.47, 28.3], [-2.55, 13.71, 29.73], [-3.06, 12.59, 40.31], [2.83, 8.94, 41.14], [1.32, 10.42, 39.69], [1.77, 12.84, 40.17], [-0.16, 14.34, 39.32], [5.48, 11.13, 38.74], [3.47, 12.7, 38.28], [-0.35, 9.44, 38.06], [-2.13, 11.08, 37.21], [-1.2, 13.46, 36.95], [1.6, 9.51, 36.31], [2.65, 11.91, 35.97], [0.75, 13.5, 35.27], [6.38, 10.22, 35.12], [4.44, 11.65, 34.13], [0.75, 8.47, 34.03], [-1.21, 10.29, 33.59], [-0.31, 12.69, 33.09], [2.75, 8.76, 32.4], [3.73, 11.01, 31.74], [1.81, 12.58, 31.79], [-1.96, 9.24, 31.42], [0.34, 5.37, 29.9], [2.4, 7.23, 30.37], [1.78, 6.92, 40.31], [7.67, 3.27, 41.14], [6.16, 4.75, 39.69], [6.61, 7.18, 40.17], [4.67, 8.68, 39.32], [0.64, 5.46, 38.74], [-1.36, 7.03, 38.28], [4.49, 3.77, 38.06], [2.7, 5.41, 37.21], [3.64, 7.79, 36.95], [6.44, 3.84, 36.31], [7.49, 6.24, 35.97], [5.58, 7.79, 35.26], [1.71, 4.51, 35.01], [-0.23, 6.05, 34.31], [5.53, 2.85, 34.03], [3.43, 4.36, 32.97], [4.51, 6.87, 33.09], [7.38, 2.81, 32.27], [-1.17, 5.11, 32.06], [6.82, 7.0, 32.11], [2.34, 3.38, 29.83], [0.56, 16.77, 30.4], [5.86, 2.29, 30.26]], "largest_force_eV_per_A": 0.034}, "notes_on_the_results": {"warnings": ["The joined cell has rearranged, moving an atom of Sr in Sr₄As₂O by 2.6 Å and an atom of Ge in Cu₂GeTe₃ by 2.7 Å, and another search could end elsewhere.", "The crystals have begun to react or mix, and the values include that. These atoms have lost at least half of their shortest bonds to their own crystal, and are bonded to the other: 2 Sr of Sr₄As₂O (from O to Te) and 1 Ge of Cu₂GeTe₃ (from Te to As).", "Alone, the slab of Cu₂GeTe₃ has rearranged, moving an atom of Ge by 1.4 Å. Its bare levels are that slab's, and the work is measured against it."]}, "run_times": ["structure search with the learned potential PET-MAD and D3 (212 atoms): 392 s on 16 vCPUs (AMD EPYC).", "r²SCAN+rVV10 potentials and edges of a bulk crystal in our DFT code (7 atoms): 9 s on 16 vCPUs (Intel Xeon).", "HSE06 band edges of a bulk crystal in our DFT code (7 atoms): 8 s on 16 vCPUs (AMD EPYC).", "r²SCAN+rVV10 relaxation of a slab in our DFT code, 4 runs (72 to 212 atoms): 127 to 3,569 s each on 16 vCPUs (AMD EPYC).", "r²SCAN+rVV10 single point of a slab in our DFT code, 2 runs (212 atoms): 461 to 632 s each on 60 vCPUs (AMD EPYC, Intel Xeon).", "r²SCAN+rVV10 single point of a slab in our DFT code, 3 runs (72 to 140 atoms): 92 to 288 s each on 16 vCPUs (AMD EPYC).", "r²SCAN+rVV10 relaxation of a slab in our DFT code (212 atoms): 1,851 s on 60 vCPUs (Intel Xeon).", "r²SCAN+rVV10 relaxation of a slab in our DFT code, with no result as it stopped with an error, 2 runs: 656 to 758 s each on 16 vCPUs (AMD EPYC)."]}